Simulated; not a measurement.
{"formula": "FrPaS3", "space_group": "Pm-3m", "property": "Bader charges", "method": {"name": "r²SCAN+rVV10, with Bader's analysis of the density", "program": "our DFT code", "known_error": "In our tests on over 100 crystals, our DFT code's and VASP's mean charges of an element differed by 0.01 e in the median, and by about 0.3 e at most, in perchlorates, where our DFT code's match a calculation with all the electrons."}, "notes": ["A Bader charge is not an oxidation state: in a salt it's usually smaller, and in an alloy it also counts how the atoms share the space.", "Our own script averages the atoms' charges, and gives any maximum of the density on a bond between two like atoms of a non-metal or metalloid to those atoms.", "The values leave out spin–orbit coupling.", "The remaining notes are on the crystal's structure and ground state.", "Nearly all the compounds of Fr from which the hull is built are copies of like elements' compounds, so a missing competing phase is likelier than usual.", "Few compounds of Pa have been made, so a missing competing phase is likelier than usual.", "The gap in r²SCAN+rVV10 is typically 20 to 30% too narrow, by our tests.", "With spin–orbit coupling a gap in r²SCAN+rVV10 is usually too narrow, so it needn't be nearer the real one than the gap without."], "values": {"mean_charges_e": {"Fr": 0.82, "Pa": 2.35, "S": -1.06}, "mean_basin_volumes_Å3": {"Fr": 38.0, "Pa": 18.8, "S": 30.3}}, "structure": {"cell": {"a": 5.285}, "sites": [["Fr", "1a", 0, 0, 0], ["Pa", "1b", 0.5, 0.5, 0.5], ["S", "3c", 0, 0.5, 0.5]], "relaxed_in": "r²SCAN+rVV10", "starting_structure": "a guess, made by putting other elements into another crystal's structure, with its cell estimated from like compounds, by learned potentials and a fit to DFT's volumes"}, "ground_state": {"method": "r²SCAN+rVV10", "program": "our DFT code", "energy_above_hull_meV_per_atom": 0, "magnetic_order": "none"}, "run_times": {"this_property": ["Our DFT code, r²SCAN+rVV10 single point with Bader charges (5 atoms, 256 k-points): 16 s on 4 vCPUs (Intel Xeon)."]}}